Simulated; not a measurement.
{"material": "Pm-3m LaSn₃(110) on F-43m CdTe(110)", "family": "metals on semiconductors and insulators", "design": {"substrate": "CdTe", "film": "LaSn3", "fit": 1}, "method": "One abrupt interface between two stoichiometric slabs in vacuum, at 0 K, with the film strained to the substrate. Indices are on the axes of each space group's standard setting. Each crystal was relaxed beforehand in r²SCAN+rVV10 in VASP. The learned potential PET-MAD ranked its faces and endings, and with D3 chose the arrangement, and but for magnetic metals and some other magnets set the film's thinning and inner displacements and each slab's far face, which DFT holds as they are. r²SCAN+rVV10 in our DFT code (PAW, 480 eV, dipole correction) relaxed up to 6 Å on each side of the interface, and the same atoms of each slab alone, for up to three pairs of endings. The values are those of the pair with the highest work of separation less the cost of its two cuts, which is the potential's less what the bare slabs gain in DFT. Band edges are those of the unstrained bulk crystals in HSE06, plus any spin–orbit shift from r²SCAN in VASP, lined up by the atoms' potentials in each slab's middle, and followed to the interface along any field there.", "check_against_measurements": {"summary": "The barriers were compared with published measurements on 249 pairs, whatever face was measured and with a pair's two barriers related by its measured gap, and were 0.45 eV off for electrons and 0.53 for holes (root mean square), with the largest misses on wide gaps. Their differences between two substrates under one metal beat predicting none, though for electrons only narrowly without the gaps of over 5 eV, but those between two metals on one substrate didn't: they were 0.44 eV off against 0.38, though 70% of those measured at 0.2 eV or more had the right sign. The works were compared with those of 62 pairs, mostly from liquid drops on ceramics or glass and then raised by 28% (the median by which the solid metals' calculated surface energies exceed their liquids' measured surface tensions), and were 0.76 J/m² too high on average, most of all on nitrides, SiC and diamond, and their differences were worse than predicting none (1.04 against 0.54 J/m²). The dipole is unchecked. Where two metals' barriers were calculated to differ by 0.65 eV or more, the measured difference was typically a third of that, so a ranking of metals is the calculation's, and may not hold in real contacts. The 25 electron barriers that were calculated at 0.6 eV or less, with 1.5 eV or more for holes, were 0.5 eV too low on average. About a fifth of the library was added after this comparison: most of its magnets, ordered alloys and semimetals, every crystal of over 24 atoms, and those with Pr, Nd or a noble gas. Eleven electron barriers with those metals, seven of them Cr's, were then 0.77 eV off, or 0.43 without Cr on BN, which was 2.2 eV too low. Three more were stopped unfinished.", "properties": {"electron barrier": {"bar": "missed, with an error in a change of substrate of 0.63 eV, against a bar of 0.40 and 1.31 for predicting no change", "least_change_taken_as_resolved": "0.65 eV"}, "hole barrier": {"bar": "missed, with an error in a change of substrate of 0.80 eV, against a bar of 0.40 and 1.71 for predicting no change", "least_change_taken_as_resolved": "0.8 eV"}}, "failed": {"a barrier's change between two metals on one substrate": "an error of 0.44 eV, against a bar of 0.40 and 0.38 for predicting no change", "work of separation": "an error in a change of 1.04 J/m², against a bar of 0.45 and 0.54 for predicting no change"}}, "known_limit": "Against measurements of liquid metals on crystals with a gap, this method's works of separation did worse than predicting no change. They are those of ideal, clean faces, and can be many times the measured ones, above all on diamond, SiC and nitrides. Our DFT code often warns that a k-mesh, which is shifted off Γ, lacks the crystal's symmetry. For 107 bulk crystals with that warning, the HSE06 gaps were within 0.1 eV of VASP's. Its effect on the slabs is untested.", "warnings": ["Nothing tests how far the two crystals would react in time, or whether this interface could be grown. Other faces, endings or oxygen contents can give very different values."], "caution": "Some of these results are doubtful; see the notes after them.", "substrate": {"formula": "CdTe", "space_group": "F-43m", "lattice_lengths_A": [6.527, 6.527, 6.527], "face": "(110)", "cells_in_the_ending": 1, "outer_planes_before_relaxing": "CdTe, CdTe at 2.3 Å", "on_the_relaxed_bare_face": "each element's outermost atom lies at a depth of 0.0 Å for Te and 0.8 Å for Cd", "hse06_gap_eV": 1.29, "r2scan_rvv10_gap_without_spin_orbit_coupling_eV": 1.17, "spin_orbit_coupling_included": true, "bare_ionisation_energy_eV": 5.45, "bare_electron_affinity_eV": 4.16}, "film": {"formula": "LaSn3", "space_group": "Pm-3m", "lattice_lengths_A": [4.781, 4.781, 4.781], "face": "(110)", "cells_in_the_ending": 1, "outer_planes_before_relaxing": "LaSn, Sn₂ at 1.7 Å", "on_the_relaxed_bare_face": "each element's outermost atom lies at a depth of 0.0 Å for Sn and 0.3 Å for La", "note": "The lattice lengths are the unstrained crystal's, and the bare levels the strained film's.", "bare_work_function_eV": 3.32}, "fit": "1 cell of LaSn₃(110) on 1 of CdTe(110), with [001] along [1-10], in 30.1 Å² and 36 atoms; the film is strained by −3.5% and −3.5% in the plane and +4.1% along its normal", "values": {"electron_barrier_eV": 0.04, "hole_barrier_eV": 1.25, "work_of_separation_J_per_m2": 1.08, "shortest_distance_across_A": 2.82, "interface_dipole_eV": -0.88}, "standard_errors": {"electron_barrier_eV": 0.2, "hole_barrier_eV": 0.2, "interface_dipole_eV": 0.2}, "definitions": {"electron_barrier_eV": "The substrate's conduction edge less the Fermi level.", "hole_barrier_eV": "The Fermi level less the substrate's valence edge.", "work_of_separation_J_per_m2": "The energy to part the interface into two relaxed slabs, with the film still strained.", "shortest_distance_across_A": "The shortest distance between an atom of the substrate and one of the film.", "interface_dipole_eV": "How far joining raises the film's levels against the substrate's, from where a common vacuum level puts them.", "standard_errors": "Rough allowances for tied endings, a field in a slab, charge in r²SCAN's bands or a semimetal's gap on the k-mesh. They aren't statistical, and leave out the method's own error."}, "search": ["the learned potential PET-MAD, with D3's dispersion, relaxed 32 placings of 3 pairs of endings, and has a work of separation of 1.10 J/m² for this one", "CdTe ends, before relaxing and in one cell of its face, in CdTe, CdTe at 2.3 Å", "LaSn₃ ends, before relaxing and in one cell of its face, in LaSn, Sn₂ at 1.7 Å"], "other_endings": ["in the same DFT with LaSn₃ ending in Sn, LaSn at 1.7 Å (the cut goes through a plane of Sn₂, and leaves it partly filled, with Sn), which ranks 0.27 J/m² behind: electron barrier 0.53 eV, hole barrier 0.76 eV, dipole −0.53 eV and work of separation 0.83 J/m², with a bare work function of 4.16 eV for LaSn₃ and Sn–Cd nearest across (its joined cell's furthest atom, of Sn, moved 0.42 Å)", "in the same DFT with LaSn₃ ending in Sn₂, LaSn at 1.7 Å, which ranks 0.55 J/m² behind: electron barrier 0.36 eV, hole barrier 0.93 eV, dipole −0.25 eV and work of separation 0.55 J/m², with a bare work function of 4.27 eV for LaSn₃ and Sn–Cd nearest across (its joined cell's furthest atom, of Sn, moved 0.38 Å)"], "bonding": "shortest distance across 2.82 Å (Sn–Cd, the film's atom first); contacts within 1.17 times their covalent radii and 0.7 Å of both atoms' shortest: Sn–Cd 3.3 per nm² at 2.82 Å, La–Te 6.6 per nm² at 3.38 Å, La–Cd 3.3 per nm² at 3.42 Å", "structure": {"cell_A": [[4.615, 0.0, 0.0], [0.0, 6.527, 0.0], [0.0, 0.0, 50.4]], "symbols": "Cd Te Cd Te Cd Te Cd Te Cd Te Cd Te Cd Te Cd Te Cd Te Cd Te Sn Sn La Sn Sn Sn La Sn Sn Sn La Sn Sn Sn La Sn", "substrate_atoms": 20, "positions_from_the_learned_potential_A": [[2.3, 3.73, 8.28], [4.61, 5.04, 7.47], [4.61, 6.46, 9.89], [2.3, 1.58, 10.02], [2.31, 3.26, 12.28], [0.0, 4.9, 12.28], [0.0, 6.53, 14.59], [2.31, 1.63, 14.59], [2.31, 3.26, 16.9], [0.0, 4.9, 16.9], [0.0, 0.0, 19.21], [2.31, 1.63, 19.21], [2.31, 3.26, 21.51], [0.0, 4.9, 21.51], [0.0, 0.0, 23.82], [2.31, 1.63, 23.82], [2.31, 3.2, 26.15], [4.61, 4.85, 26.1], [4.6, 6.3, 28.43], [2.29, 1.67, 28.52], [2.29, 0.7, 42.89], [2.29, 3.57, 42.93], [4.6, 5.41, 41.21], [4.6, 2.15, 41.4], [2.29, 3.79, 39.53], [2.29, 0.5, 39.53], [4.6, 2.15, 37.86], [4.6, 5.41, 37.86], [2.29, 0.52, 36.1], [2.29, 3.78, 36.1], [4.6, 5.41, 34.47], [4.6, 2.14, 34.35], [2.29, 3.79, 32.61], [2.29, 0.38, 32.55], [4.59, 2.11, 30.94], [4.59, 5.35, 31.08]], "relaxed_positions_A": [[2.3, 3.73, 8.28], [4.61, 5.04, 7.47], [4.61, 6.46, 9.89], [2.3, 1.58, 10.02], [2.31, 3.26, 12.28], [0.0, 4.9, 12.28], [0.0, 6.53, 14.59], [2.31, 1.63, 14.59], [2.31, 3.26, 16.9], [0.0, 4.9, 16.9], [0.0, 0.0, 19.21], [2.31, 1.63, 19.21], [2.31, 3.26, 21.51], [0.0, 4.9, 21.51], [0.0, 0.0, 23.82], [2.31, 1.63, 23.82], [2.3, 3.22, 26.16], [4.61, 4.85, 26.07], [4.6, 6.32, 28.42], [2.29, 1.7, 28.52], [2.29, 0.7, 42.97], [2.29, 3.57, 43.0], [4.6, 5.41, 41.29], [4.6, 2.15, 41.48], [2.29, 3.79, 39.61], [2.29, 0.5, 39.61], [4.6, 2.15, 37.93], [4.6, 5.41, 37.93], [2.29, 0.52, 36.17], [2.29, 3.78, 36.17], [4.6, 5.42, 34.47], [4.6, 2.15, 34.38], [2.29, 3.75, 32.66], [2.29, 0.35, 32.55], [4.6, 2.09, 30.96], [4.6, 5.32, 31.06]], "largest_force_eV_per_A": 0.056}, "notes_on_the_results": {"warnings": ["The Fermi level has reached r²SCAN's own conduction band, whose carriers hold it back, so the barriers are less sure. The edges are read just behind the relaxed atoms."]}, "run_times": ["structure search with the learned potential PET-MAD and D3 (36 atoms): 119 s on 16 vCPUs (AMD EPYC).", "r²SCAN+rVV10 potentials and edges of a bulk crystal in our DFT code (2 atoms): 4 s on 16 vCPUs (AMD EPYC).", "HSE06 band edges of a bulk crystal in our DFT code (2 atoms): 9 s on 16 vCPUs (AMD EPYC).", "r²SCAN+rVV10 relaxation of a slab in our DFT code, 7 runs (16 to 36 atoms): 17 to 117 s each on 16 vCPUs (AMD EPYC, Intel Xeon).", "r²SCAN+rVV10 single point of a slab in our DFT code, 7 runs (16 to 36 atoms): 15 to 92 s each on 16 vCPUs (AMD EPYC, Intel Xeon)."]}